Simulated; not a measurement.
{"subject": "Diffusion of O along the Σ3 (112)[1-10] symmetric tilt boundary of Rh (fcc)", "series": ["Solutes and the host's own atoms diffusing along the Σ3 (112)[1-10] symmetric tilt boundary of Rh (fcc), in which the moving element changes", "Diffusion of O along grain boundaries of Rh (fcc), in which the boundary changes", "Diffusion of O along the Σ3 (112)[1-10] symmetric tilt boundary of metals, in which the host changes"], "method": "Plane-wave PAW r²SCAN, at a cutoff of 540 eV, with no spin–orbit coupling, zero-point energy, tunnelling or entropy. The periodic cell has 128 sites and one defect, 8.5 Å from its images. Its size is fixed, as are the atoms at its second boundary, 12.6 Å away. The perfect crystal's cell has 108 sites, and meshes that are about as dense. A learned potential proposed the defect's forms and the hops between them, some of several atoms at once, within about 4.5 Å of the boundary. An optimiser of ours then relaxed on r²SCAN's forces the forms that might be lowest, and the forms and saddles of the lowest routes, aiming at 0.03 eV/Å, on 5 k-points and with a Gaussian smearing of 0.25 eV. Those runs had no spin. Hops in which atoms pass from site to site in a ring round the cell were left out. Each relaxed hop was traced from end to end, in steps that move no atom by more than about 1 Å, so a short one may have no points but its ends and its top. No frequencies were calculated. Each energy is a single point on 33 k-points, with a search for lower electronic states, extrapolated from a smearing of 0.15 eV. There the program solves a few k-points and interpolates to the rest, and the search's trials take a coarser mesh. The other methods are such single points on r²SCAN's deciding structures, on 33 k-points, scaled to their own volume of Rh: PBEsol (510 eV, lengths × 0.9943) and RPBE (510 eV, lengths × 1.0142). Lengths, charges and moments are r²SCAN's. A route is a chain of hops that carries O on without end, at least partly along the named direction, and its migration barrier is its highest point over that defect's lowest form. Each activation energy counts from the lowest state in its own cell, so where the boundary binds the mover it can have a higher one than the crystal and still carry more. An activation energy adds the cost of forming that defect from the lowest state of O in the same cell, with the host's atoms taken from or given to the perfect crystal. O was made to travel only as an interstitial.", "known_errors": "In random cases without a gap, a second search, twice as hard and on another potential, changed the easiest direction's value by 0.03 eV on average (2% of the mean value), and by over 0.1 eV in 4 of 32, and the other direction's by 0.02 eV on average (1% of the mean value), and by over 0.1 eV in 3 of 32. In tests, mostly of metals' grain boundaries, a new search in a cell of about twice the area changed the easiest direction's value by 0.15 eV on average (8% of the mean value), and by over 0.1 eV in 7 of 12, and the other direction's by 0.13 eV on average (6% of the mean value), and by over 0.1 eV in 3 of 11. One ordered boundary or interface at 0 K isn't a real one, which is more disordered and has many routes.", "lab_check": "This sort missed its lab check, of activation energies in metals. Differences between guests in one metal were off by 0.41 eV, or 148% of their measured size. Differences between metals' self-diffusion were off by 0.50 eV, or 54% of their measured size. Most guests' measurements are of the triple product, which includes segregation, and were compared with the route's top over the guest in the perfect crystal. The median of three of our higher-energy boundaries stood for a polycrystal. Each was taken in its easiest direction, though a real polycrystal needs the harder ones too.", "clean_boundary": {"method": "r²SCAN", "crystal": "fcc", "sigma": 3, "disorientation_deg": 60.0, "energy_J_m2": 0.969, "excess_volume_A": 0.21, "work_of_separation_J_m2": 4.25, "roomiest_hole_radius_A": 2.03, "roomiest_hole_radius_in_the_bulk_A": 1.9, "repeat_in_coincidence_cells": 1, "found_by": "A search of 2,551 trials on interatomic potentials, ranked by the learned PET-MAD, varied the grains' slide, the boundary's number of atoms and its repeat, at the crystal's composition. r²SCAN relaxed the lowest candidates, and this is the lowest of those that ended soundly, or the simplest that ties with it."}, "in_the_perfect_crystal": [{"defect": "O on a site", "searched": {"PET-MAD": {"starts": 5, "forms": 1}, "r²SCAN": {"forms": 1}}, "forms": [{"form": "A", "O": {"neighbours_A": {"Rh": [1.97, 1.97, 1.97]}, "next_atom_beyond_those_A": 2.9, "Voronoi_volume_A3": 12.9, "from_the_nearest_Rh_site_A": 1.05, "Bader_charge_e": -0.8}, "over_the_lowest_form_eV": {"r²SCAN": 0.0}}], "lowest_form_over_the_lowest_state_of_O_here_eV": {"r²SCAN": 0.28, "PBEsol": 0.25, "RPBE": 0.17}}, {"defect": "O as an interstitial", "searched": {"PET-MAD": {"starts": 23, "forms": 2, "paths": 8}, "r²SCAN": {"forms": 2, "paths": 1}}, "forms": [{"form": "A", "O": {"neighbours_A": {"Rh": [1.91, 1.91, 1.91, 1.91]}, "next_atom_beyond_those_A": 3.17, "Voronoi_volume_A3": 10.2, "Bader_charge_e": -0.87}, "over_the_lowest_form_eV": {"r²SCAN": 0.0}}, {"form": "B", "O": {"neighbours_A": {"Rh": [2.05, 2.05, 2.05, 2.05, 2.05, 2.05]}, "next_atom_beyond_those_A": 3.33, "Voronoi_volume_A3": 8.6, "Bader_charge_e": -0.92}, "over_the_lowest_form_eV": {"r²SCAN": 0.99}}], "lowest_form_over_the_lowest_state_of_O_here_eV": {"r²SCAN": 0.0, "PBEsol": 0.0, "RPBE": 0.0}, "main_hops": [{"hop": 1, "between_forms": ["A", "B"], "atoms_that_move_A": [["O", 1.64]], "O_at_the_top": {"neighbours_A": {"Rh": [1.88, 1.88, 1.88]}, "next_atom_beyond_those_A": 2.52, "Voronoi_volume_A3": 9.6, "Bader_charge_e": -0.89}, "top_over_its_two_ends_eV": {"r²SCAN": [1.53, 0.53]}, "top_over_the_lowest_form_eV": {"r²SCAN": 1.53}}], "lowest_route_in_any_direction": {"hops_in_a_repeat": 2, "repeat_A": 2.69, "highest_hop": 1, "migration_barrier_eV": {"r²SCAN": 1.53, "PBEsol": 1.48, "RPBE": 1.33}}}], "at_the_boundary": [{"defect": "O on a site", "searched": {"PET-MAD": {"starts": 22, "forms": 11}, "r²SCAN": {"forms": 4}}, "forms": [{"form": "A", "O": {"height_A": 0.17, "neighbours_A": {"Rh": [2.02, 2.02, 2.04, 2.06]}, "next_atom_beyond_those_A": 3.13, "Voronoi_volume_A3": 13.5, "from_the_nearest_Rh_site_A": 1.5, "Bader_charge_e": -0.86}, "over_the_lowest_form_eV": {"r²SCAN": 0.0}}], "lowest_form_over_the_lowest_state_of_O_here_eV": {"r²SCAN": 0.39, "PBEsol": 0.49, "RPBE": 0.28}}, {"defect": "O as an interstitial", "searched": {"PET-MAD": {"starts": 68, "forms": 23, "paths": 169}, "r²SCAN": {"forms": 3, "paths": 3, "further_tops_looked_at": 7}}, "forms": [{"form": "A", "O": {"height_A": 0.18, "neighbours_A": {"Rh": [2.01, 2.03, 2.09, 2.1, 2.11]}, "next_atom_beyond_those_A": 3.24, "Voronoi_volume_A3": 10.9, "Bader_charge_e": -0.91}, "over_the_lowest_form_eV": {"r²SCAN": 0.0}}, {"form": "B", "O": {"height_A": 0.82, "neighbours_A": {"Rh": [1.98, 2.0, 2.01, 2.11, 2.11]}, "next_atom_beyond_those_A": 2.71, "Voronoi_volume_A3": 9.8, "Bader_charge_e": -0.91}, "over_the_lowest_form_eV": {"r²SCAN": 0.55}}, {"form": "C", "O": {"height_A": 0.57, "neighbours_A": {"Rh": [2.02, 2.1, 2.1, 2.14, 2.14]}, "next_atom_beyond_those_A": 2.65, "Voronoi_volume_A3": 10.0, "Bader_charge_e": -0.9}, "over_the_lowest_form_eV": {"r²SCAN": 0.57}}], "lowest_form_over_the_lowest_state_of_O_here_eV": {"r²SCAN": 0.0, "PBEsol": 0.0, "RPBE": 0.0}, "main_hops": [{"hop": 1, "between_forms": ["A", "C"], "atoms_that_move_A": [["O", 1.41]], "O_at_the_top": {"height_A": 0.57, "neighbours_A": {"Rh": [2.02, 2.1, 2.1, 2.14, 2.14]}, "next_atom_beyond_those_A": 2.65, "Voronoi_volume_A3": 10.0, "Bader_charge_e": -0.9}, "top": "Its higher end, as no barrier was found between the two.", "top_over_its_two_ends_eV": {"r²SCAN": [0.57, 0.0]}, "top_over_the_lowest_form_eV": {"r²SCAN": 0.57}}, {"hop": 2, "between_forms": ["B", "C"], "atoms_that_move_A": [["O", 1.25]], "O_at_the_top": {"height_A": 0.55, "neighbours_A": {"Rh": [2.08, 2.08, 2.09, 2.09, 2.24, 2.28]}, "next_atom_beyond_those_A": 2.85, "Voronoi_volume_A3": 9.8, "Bader_charge_e": -0.91}, "top_over_its_two_ends_eV": {"r²SCAN": [0.07, 0.05]}, "top_over_the_lowest_form_eV": {"r²SCAN": 0.62}}, {"hop": 3, "between_forms": ["B", "C"], "atoms_that_move_A": [["O", 2.49]], "O_at_the_top": {"height_A": 0.16, "neighbours_A": {"Rh": [1.84, 1.84, 1.84]}, "next_atom_beyond_those_A": 2.66, "Voronoi_volume_A3": 11.4, "Bader_charge_e": -0.86}, "top_over_its_two_ends_eV": {"r²SCAN": [0.96, 0.95]}, "top_over_the_lowest_form_eV": {"r²SCAN": 1.52}}], "lowest_route_along_[1-10]": {"hops_in_a_repeat": 2, "repeat_A": {"[1-10]": 2.69, "[11-1]": 0.0}, "highest_hop": 1, "migration_barrier_eV": {"r²SCAN": 0.57, "PBEsol": 0.45, "RPBE": 0.46}}, "lowest_route_along_[11-1]": {"hops_in_a_repeat": 4, "repeat_A": {"[1-10]": 0.0, "[11-1]": 6.58}, "highest_hop": 3, "migration_barrier_eV": {"r²SCAN": 1.52, "PBEsol": 1.58, "RPBE": 1.26}}}], "result": {"in the perfect crystal": {"carried_in_r²SCAN_by": "O as an interstitial", "activation_energy_eV": {"r²SCAN": 1.53, "PBEsol": 1.48, "RPBE": 1.33}}, "along [1-10]": {"carried_in_r²SCAN_by": "O as an interstitial", "activation_energy_eV": {"r²SCAN": 0.57, "PBEsol": 0.45, "RPBE": 0.46}}, "along [11-1]": {"carried_in_r²SCAN_by": "O as an interstitial", "activation_energy_eV": {"r²SCAN": 1.52, "PBEsol": 1.58, "RPBE": 1.26}}, "segregation_energy_eV_negative_if_bound": {"r²SCAN": -0.99, "PBEsol": -1.14, "RPBE": -0.9}, "easiest_top_over_the_lowest_state_in_the_perfect_crystal_eV": {"r²SCAN": -0.43, "PBEsol": -0.68, "RPBE": -0.44}, "easiest_direction_less_the_perfect_crystal_eV": {"r²SCAN": -0.96, "PBEsol": -1.03, "RPBE": -0.87}, "agreement": "The methods agree on the sign. In r²SCAN, PBEsol and RPBE the activation energy is lower along the boundary. They span 0.16 eV, or 16% of the largest.", "with_the_segregation_energy_counted": {"about": "That difference plus the segregation energy is the change in the activation energy of the flux of O, while it's dilute and in equilibrium with the perfect crystal. A strongly bound one soon fills its sites, and then gains less.", "easiest_direction_less_the_perfect_crystal_eV": {"r²SCAN": -1.95, "PBEsol": -2.16, "RPBE": -1.77}, "agreement": "The methods agree on the sign. In r²SCAN, PBEsol and RPBE that flux has a lower activation energy along the boundary. They span 0.39 eV, or 18% of the largest."}, "log10_rates": {"about": "The common logarithm of (kT/h) exp(−E/kT), per second, with that activation energy as E. The prefactor is assumed, and entropies and correlation are left out, so it may be off by a few powers of ten.", "at_100_C": {"easiest direction": {"r²SCAN": 5.2, "PBEsol": 6.8, "RPBE": 6.7, "spread": 1.6}, "perfect crystal": {"r²SCAN": -7.8, "PBEsol": -7.1, "RPBE": -5.1, "spread": 2.7}}, "at_400_C": {"easiest direction": {"r²SCAN": 8.9, "PBEsol": 9.8, "RPBE": 9.7, "spread": 0.9}, "perfect crystal": {"r²SCAN": 1.7, "PBEsol": 2.1, "RPBE": 3.2, "spread": 1.5}}}}, "structures": {"of": "O as an interstitial, at the boundary, relaxed in r²SCAN", "cell_A": [[5.3749, 6.5829, 0.0], [-5.3749, 6.5829, 0.0], [0.0, 0.0, 25.2378]], "boundary_at_z_A": 12.62, "symbols": "Rh Rh Rh Rh Rh Rh Rh Rh Rh Rh Rh Rh Rh Rh Rh Rh Rh Rh Rh Rh Rh Rh Rh Rh Rh Rh Rh Rh Rh Rh Rh Rh Rh Rh Rh Rh Rh Rh Rh Rh Rh Rh Rh Rh Rh Rh Rh Rh Rh Rh Rh Rh Rh Rh Rh Rh Rh Rh Rh Rh Rh Rh Rh Rh Rh Rh Rh Rh Rh Rh Rh Rh Rh Rh Rh Rh Rh Rh Rh Rh Rh Rh Rh Rh Rh Rh Rh Rh Rh Rh Rh Rh Rh Rh Rh Rh Rh Rh Rh Rh Rh Rh Rh Rh Rh Rh Rh Rh Rh Rh Rh Rh Rh Rh Rh Rh Rh Rh Rh Rh Rh Rh Rh Rh Rh Rh Rh Rh O", "lowest_form_A": [[-2.02, 8.16, 0.53], [-0.67, 12.62, 1.35], [-2.02, 10.4, 1.97], [-2.02, 7.1, 23.27], [-0.67, 9.33, 23.89], [-2.02, 11.45, 24.7], [0.67, 1.58, 0.53], [2.02, 6.04, 1.35], [0.67, 3.81, 1.97], [0.67, 0.52, 23.27], [2.02, 2.74, 23.89], [0.67, 4.87, 24.7], [0.67, 8.16, 0.53], [2.02, 12.62, 1.35], [0.67, 10.4, 1.97], [0.67, 7.1, 23.27], [2.02, 9.33, 23.89], [0.67, 11.45, 24.7], [3.36, 8.16, 0.53], [4.7, 12.62, 1.35], [3.36, 10.4, 1.97], [3.36, 7.1, 23.27], [4.7, 9.33, 23.89], [3.36, 11.45, 24.7], [-0.67, 8.22, 2.81], [-2.02, 12.58, 3.63], [-0.68, 10.4, 4.33], [-2.02, 8.2, 5.14], [-0.67, 12.59, 5.93], [-2.01, 10.38, 6.67], [-0.66, 8.19, 7.44], [-2.01, 12.58, 8.25], [-0.68, 10.37, 8.99], [-2.01, 8.15, 9.74], [-0.67, 12.58, 10.61], [-1.97, 10.37, 11.28], [-0.67, 8.21, 12.07], [-0.66, 11.68, 13.15], [-2.02, 7.2, 14.02], [-0.68, 9.44, 14.59], [-2.01, 11.6, 15.45], [-0.68, 7.21, 16.31], [-2.01, 9.4, 17.0], [-0.67, 11.57, 17.78], [-2.02, 7.17, 18.61], [-0.67, 9.37, 19.31], [-2.02, 11.55, 20.1], [-0.67, 7.15, 20.92], [-2.02, 9.33, 21.6], [-0.67, 11.53, 22.43], [2.02, 1.64, 2.81], [0.67, 6.0, 3.63], [2.02, 3.81, 4.34], [0.67, 1.62, 5.14], [2.01, 6.0, 5.93], [0.67, 3.8, 6.67], [2.02, 1.6, 7.45], [0.67, 5.99, 8.25], [2.02, 3.8, 8.97], [0.66, 1.57, 9.74], [2.01, 6.02, 10.55], [0.62, 3.79, 11.28], [2.01, 1.42, 11.99], [2.01, 5.34, 13.06], [0.67, 0.62, 14.02], [2.01, 2.79, 14.76], [0.66, 5.02, 15.45], [2.01, 0.62, 16.31], [0.66, 2.82, 17.0], [2.01, 4.99, 17.78], [0.67, 0.59, 18.61], [2.01, 2.79, 19.3], [0.67, 4.97, 20.1], [2.02, 0.57, 20.92], [0.67, 2.75, 21.6], [2.02, 4.95, 22.43], [2.02, 8.22, 2.81], [0.67, 12.59, 3.63], [2.02, 10.39, 4.32], [0.67, 8.2, 5.13], [2.01, 12.58, 5.93], [0.68, 10.38, 6.65], [2.01, 8.18, 7.44], [0.67, 12.56, 8.24], [2.02, 10.36, 8.96], [0.67, 8.18, 9.78], [2.01, 12.53, 10.56], [0.68, 10.36, 11.3], [2.01, 8.22, 12.08], [2.01, 11.66, 13.14], [0.64, 7.23, 14.05], [2.01, 9.44, 14.59], [0.67, 11.58, 15.45], [2.01, 7.2, 16.3], [0.67, 9.39, 16.97], [2.01, 11.57, 17.78], [0.67, 7.17, 18.6], [2.01, 9.36, 19.3], [0.67, 11.55, 20.1], [2.02, 7.15, 20.92], [0.67, 9.33, 21.6], [2.02, 11.53, 22.43], [4.7, 8.22, 2.81], [3.36, 12.59, 3.63], [4.7, 10.4, 4.33], [3.36, 8.2, 5.13], [4.7, 12.59, 5.93], [3.36, 10.38, 6.65], [4.69, 8.19, 7.44], [3.36, 12.56, 8.24], [4.71, 10.37, 8.99], [3.36, 8.18, 9.78], [4.7, 12.58, 10.61], [3.34, 10.36, 11.3], [4.7, 8.21, 12.07], [4.68, 11.68, 13.15], [3.39, 7.23, 14.05], [4.71, 9.44, 14.59], [3.36, 11.58, 15.45], [4.7, 7.21, 16.31], [3.36, 9.39, 16.97], [4.7, 11.57, 17.79], [3.36, 7.17, 18.6], [4.7, 9.37, 19.31], [3.36, 11.55, 20.1], [4.7, 7.15, 20.92], [3.36, 9.33, 21.6], [4.7, 11.53, 22.43], [-3.36, 9.93, 12.8]], "top_of_the_easiest_route_A": [[-2.02, 8.16, 0.53], [-0.67, 12.62, 1.35], [-2.02, 10.4, 1.97], [-2.02, 7.1, 23.27], [-0.67, 9.33, 23.89], [-2.02, 11.45, 24.7], [0.67, 1.58, 0.53], [2.02, 6.04, 1.35], [0.67, 3.81, 1.97], [0.67, 0.52, 23.27], [2.02, 2.74, 23.89], [0.67, 4.87, 24.7], [0.67, 8.16, 0.53], [2.02, 12.62, 1.35], [0.67, 10.4, 1.97], [0.67, 7.1, 23.27], [2.02, 9.33, 23.89], [0.67, 11.45, 24.7], [3.36, 8.16, 0.53], [4.7, 12.62, 1.35], [3.36, 10.4, 1.97], [3.36, 7.1, 23.27], [4.7, 9.33, 23.89], [3.36, 11.45, 24.7], [-0.67, 8.22, 2.81], [-2.02, 12.59, 3.63], [-0.67, 10.4, 4.33], [-2.01, 8.21, 5.14], [-0.67, 12.6, 5.93], [-2.01, 10.39, 6.65], [-0.67, 8.2, 7.45], [-2.02, 12.58, 8.25], [-0.67, 10.4, 8.97], [-2.01, 8.18, 9.77], [-0.67, 12.58, 10.61], [-2.01, 10.38, 11.28], [-0.68, 8.24, 12.07], [-0.68, 11.62, 13.15], [-2.01, 7.16, 14.0], [-0.68, 9.4, 14.59], [-1.99, 11.57, 15.47], [-0.68, 7.19, 16.3], [-2.02, 9.38, 16.97], [-0.67, 11.56, 17.78], [-2.02, 7.16, 18.6], [-0.67, 9.36, 19.3], [-2.01, 11.54, 20.1], [-0.67, 7.14, 20.92], [-2.02, 9.33, 21.6], [-0.67, 11.53, 22.43], [2.02, 1.64, 2.81], [0.67, 6.0, 3.64], [2.02, 3.82, 4.33], [0.67, 1.63, 5.14], [2.01, 6.01, 5.94], [0.67, 3.81, 6.66], [2.02, 1.61, 7.44], [0.67, 6.01, 8.26], [2.02, 3.81, 8.96], [0.67, 1.58, 9.74], [2.02, 6.02, 10.6], [0.67, 3.77, 11.18], [2.03, 1.57, 12.04], [2.05, 5.12, 13.15], [0.67, 0.56, 13.98], [2.03, 2.8, 14.66], [0.67, 5.04, 15.52], [2.01, 0.61, 16.28], [0.67, 2.79, 17.01], [2.02, 4.98, 17.79], [0.67, 0.57, 18.6], [2.02, 2.78, 19.3], [0.67, 4.96, 20.11], [2.02, 0.56, 20.92], [0.67, 2.75, 21.6], [2.02, 4.94, 22.43], [2.02, 8.22, 2.81], [0.67, 12.59, 3.63], [2.01, 10.4, 4.33], [0.67, 8.21, 5.13], [2.02, 12.59, 5.94], [0.67, 10.39, 6.66], [2.01, 8.2, 7.45], [0.67, 12.58, 8.25], [2.01, 10.4, 8.97], [0.67, 8.2, 9.78], [2.01, 12.58, 10.61], [0.67, 10.38, 11.3], [2.01, 8.24, 12.07], [2.02, 11.62, 13.15], [0.67, 7.21, 14.02], [2.02, 9.4, 14.59], [0.67, 11.55, 15.45], [2.02, 7.19, 16.3], [0.67, 9.37, 16.98], [2.01, 11.55, 17.78], [0.67, 7.16, 18.6], [2.01, 9.35, 19.3], [0.67, 11.54, 20.1], [2.02, 7.14, 20.91], [0.67, 9.33, 21.61], [2.02, 11.53, 22.43], [4.7, 8.22, 2.81], [3.36, 12.59, 3.63], [4.7, 10.4, 4.33], [3.36, 8.21, 5.14], [4.7, 12.6, 5.94], [3.35, 10.39, 6.65], [4.7, 8.2, 7.44], [3.36, 12.58, 8.25], [4.7, 10.39, 8.96], [3.35, 8.18, 9.77], [4.7, 12.61, 10.6], [3.36, 10.37, 11.28], [4.68, 8.16, 12.04], [4.66, 11.7, 13.15], [3.35, 7.16, 14.0], [4.69, 9.38, 14.66], [3.33, 11.57, 15.47], [4.7, 7.19, 16.28], [3.36, 9.38, 16.97], [4.7, 11.56, 17.79], [3.36, 7.16, 18.6], [4.7, 9.36, 19.3], [3.36, 11.54, 20.1], [4.7, 7.14, 20.92], [3.36, 9.33, 21.6], [4.7, 11.53, 22.43], [-4.71, 10.12, 13.19]]}, "run_times": ["search for forms and paths on the learned potential PET-MAD, 13 runs (108 to 129 atoms): 1 to 339 s each on 8 vCPUs (AMD EPYC, AMD EPYC 9755).", "search for forms and paths on the learned potential PET-MAD, 2 runs (128 to 129 atoms): 21 to 1,753 s each on 16 vCPUs (AMD EPYC, AMD EPYC 9755).", "r²SCAN relaxations of forms, paths and saddles in the DFT code, 9 runs (128 to 129 atoms): 158 to 1,749 s each on 16 vCPUs (AMD EPYC, Intel Xeon).", "force constants on the learned potential PET-MAD, from which DFT's optimiser starts (128 atoms): 49 s on 8 vCPUs (AMD EPYC 9755).", "r²SCAN relaxations of forms, paths and saddles in the DFT code (128 atoms): 25 s on one H100.", "r²SCAN single point, with a search for lower electronic states, in the DFT code, 7 runs (128 to 129 atoms): 53 to 72 s each on one H100.", "PBEsol stresses of the perfect crystal, for its lattice, in the DFT code (1 atoms): 6 s on 16 vCPUs (AMD EPYC).", "PBEsol single point, with a search for lower electronic states, in the DFT code, 5 runs (108 to 129 atoms): 22 to 35 s each on one H100.", "RPBE stresses of the perfect crystal, for its lattice, in the DFT code (1 atoms): 5 s on 16 vCPUs (AMD EPYC).", "RPBE single point, with a search for lower electronic states, in the DFT code, 5 runs (108 to 129 atoms): 24 to 34 s each on one H100.", "r²SCAN single point, with a search for lower electronic states, in the DFT code, 5 runs (108 to 128 atoms): 495 to 1,091 s each on 16 vCPUs (AMD EPYC, Intel Xeon, Intel Xeon 6975P-C).", "PBEsol single point, with a search for lower electronic states, in the DFT code, 4 runs (108 to 128 atoms): 155 to 440 s each on 16 vCPUs (AMD EPYC, Intel Xeon).", "RPBE single point, with a search for lower electronic states, in the DFT code, 4 runs (108 to 128 atoms): 250 to 737 s each on 16 vCPUs (AMD EPYC, AMD EPYC 9755, Intel Xeon).", "r²SCAN relaxations of forms, paths and saddles in the DFT code, 4 runs (108 to 109 atoms): 280 to 502 s each on 8 vCPUs (AMD EPYC, AMD EPYC 9755, Intel Xeon).", "r²SCAN single point, with a search for lower electronic states, in the DFT code (108 atoms): 37 s on one H200."]}